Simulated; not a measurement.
{"series": "Ordered monolayers: R–SH → RS* + H*; bare wurtzite ZnO(10-10); 1.99 molecules per nm²", "what_changes": "the tail", "about": "These values are gathered from the members' own records, and the series may have further members that aren't given here. A pair of members is compared in the methods that have both. The methods disagree on it if two put it in opposite orders, each by more than any stated margin, and it's otherwise too close to tell if one is within that margin. Signs are counted likewise. A percentage is null where the mean size is within the margin. Agreement between methods doesn't show that they're right.", "quantities": [{"quantity": "the energy of the equation, per molecule, in eV", "methods_and_checks": ["Plane-wave PAW DFT in VASP 6.6.1, at 0 K with no vibrations. rev-vdW-DF2 relaxed the structures, and r²SCAN+rVV10, optB88-vdW and BEEF-vdW are single points on those. These calculations missed our marks against measured monolayers, as their changes of work function are off by 69 to 87%, mostly too negative, and their energies are unchecked. A second, harder search of 55 random layers found a packing over 0.1 eV lower for 3 of them, by up to 0.3 eV (16%). It moved their changes of work function, which depend strongly on the packing, by about 0.14 eV (12%) on average, and by up to 1.6 eV."], "members": [{"member": "R = 1H,1H,2H,2H-perfluorohexyl", "rev-vdW-DF2": -2.47, "r²SCAN+rVV10": -2.75, "optB88-vdW": -2.84, "BEEF-vdW": -2.27}, {"member": "R = 1H,1H,2H,2H-perfluorodecyl", "rev-vdW-DF2": -2.57, "r²SCAN+rVV10": -2.86, "optB88-vdW": -3.1, "BEEF-vdW": -2.57}], "agreement": {"margin": 0.1, "all methods": {"on_each_member's_sign": {"agree": 2, "disagree": 0}, "on_each_pair's_order": {"agree": 0, "disagree": 0, "too_close_to_tell": 1}}, "r²SCAN+rVV10 against rev-vdW-DF2": {"on_each_member's_sign": {"agree": 2, "disagree": 0}, "on_each_pair's_order": {"agree": 0, "disagree": 0, "too_close_to_tell": 1}, "mean_difference": -0.285, "mean_absolute_difference_as_percent_of_the_mean_size": 11.3, "mean_absolute_difference_in_changes_between_members_as_percent_of_their_mean_size": null}, "optB88-vdW against rev-vdW-DF2": {"on_each_member's_sign": {"agree": 2, "disagree": 0}, "on_each_pair's_order": {"agree": 0, "disagree": 0, "too_close_to_tell": 1}, "mean_difference": -0.45, "mean_absolute_difference_as_percent_of_the_mean_size": 17.9, "mean_absolute_difference_in_changes_between_members_as_percent_of_their_mean_size": null}, "BEEF-vdW against rev-vdW-DF2": {"on_each_member's_sign": {"agree": 2, "disagree": 0}, "on_each_pair's_order": {"agree": 0, "disagree": 0, "too_close_to_tell": 1}, "mean_difference": 0.1, "mean_absolute_difference_as_percent_of_the_mean_size": 4.0, "mean_absolute_difference_in_changes_between_members_as_percent_of_their_mean_size": null}}}, {"quantity": "the change of work function, in eV", "methods_and_checks": ["Plane-wave PAW DFT in VASP 6.6.1, at 0 K with no vibrations. rev-vdW-DF2 relaxed the structures, and r²SCAN+rVV10, optB88-vdW and BEEF-vdW are single points on those. These calculations missed our marks against measured monolayers, as their changes of work function are off by 69 to 87%, mostly too negative, and their energies are unchecked. A second, harder search of 55 random layers found a packing over 0.1 eV lower for 3 of them, by up to 0.3 eV (16%). It moved their changes of work function, which depend strongly on the packing, by about 0.14 eV (12%) on average, and by up to 1.6 eV."], "members": [{"member": "R = 1H,1H,2H,2H-perfluorohexyl", "rev-vdW-DF2": -0.12, "r²SCAN+rVV10": -0.07, "optB88-vdW": -0.11, "BEEF-vdW": -0.05}, {"member": "R = 1H,1H,2H,2H-perfluorodecyl", "rev-vdW-DF2": -0.33, "r²SCAN+rVV10": -0.26, "optB88-vdW": -0.33, "BEEF-vdW": -0.27}], "agreement": {"margin": 0.3, "all methods": {"on_each_member's_sign": {"agree": 0, "disagree": 0, "too_close_to_tell": 2}, "on_each_pair's_order": {"agree": 0, "disagree": 0, "too_close_to_tell": 1}}, "r²SCAN+rVV10 against rev-vdW-DF2": {"on_each_member's_sign": {"agree": 0, "disagree": 0, "too_close_to_tell": 2}, "on_each_pair's_order": {"agree": 0, "disagree": 0, "too_close_to_tell": 1}, "mean_difference": 0.06, "mean_absolute_difference_as_percent_of_the_mean_size": null, "mean_absolute_difference_in_changes_between_members_as_percent_of_their_mean_size": null}, "optB88-vdW against rev-vdW-DF2": {"on_each_member's_sign": {"agree": 1, "disagree": 0, "too_close_to_tell": 1}, "on_each_pair's_order": {"agree": 0, "disagree": 0, "too_close_to_tell": 1}, "mean_difference": 0.005, "mean_absolute_difference_as_percent_of_the_mean_size": null, "mean_absolute_difference_in_changes_between_members_as_percent_of_their_mean_size": null}, "BEEF-vdW against rev-vdW-DF2": {"on_each_member's_sign": {"agree": 0, "disagree": 0, "too_close_to_tell": 2}, "on_each_pair's_order": {"agree": 0, "disagree": 0, "too_close_to_tell": 1}, "mean_difference": 0.065, "mean_absolute_difference_as_percent_of_the_mean_size": null, "mean_absolute_difference_in_changes_between_members_as_percent_of_their_mean_size": null}}}]}